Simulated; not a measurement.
{"material": "amorphous As₂₀Ge₁₂Si₉Se₃₉.₅Te₁₉.₅", "family": "chalcogenide glasses", "design": {"Ge": 12, "As": 20, "Sb": 0, "Si": 9, "Ga": 0, "chalcogens": {"Se": 67, "Te": 33}}, "nominal_atomic_percent": {"As": 20, "Ge": 12, "Si": 9, "Se": 39.53, "Te": 19.47}, "method": "One small cell of this glass, which a learned potential quenched from the melt. r²SCAN-D3 in the DFT code relaxed the atoms without spin, in a cell whose volume the potential had set, and HSE06 was run on the result. A gap lies between a cell's highest filled and lowest empty levels at Γ. The gap without tail states leaves about four orbitals per hundred atoms out of each band. The formation energy is from the elements' crystals, with no correction. The quench is many orders of magnitude faster than any real melt's, and the glass has no hydrogen or pores, so a deposited film may be denser or lighter. This composition may crystallise or unmix when it is really melted. In tests r²SCAN-D3 lowered the potential's resting cells by 20 to 75 meV/atom, so the potential's structures are approximate.", "check_against_measurements": "None of these values has been checked against measurements.", "atoms_in_the_cell": {"As": 16, "Ge": 10, "Se": 32, "Si": 7, "Te": 16}, "shows_crystalline_order": false, "formation_energy_ev_per_atom": -0.091, "r2scan_gap_ev": 0.745, "r2scan_gap_without_tail_states_ev": 1.353, "hse06_gap_ev": 1.097, "hse06_gap_without_tail_states_ev": 1.801, "relaxation": {"converged": true, "steps": 12, "energy_change_ev": -2.282, "largest_force_left_ev_per_angstrom": 0.055}, "structure_from_the_learned_potential": {"cubic_cell_side_angstrom": 13.758, "positions_angstrom": {"As": [[13.224, 5.109, 4.122], [7.891, 13.357, 3.885], [11.304, 11.565, 13.539], [1.36, 0.179, 4.462], [5.09, 4.42, 4.709], [6.087, 7.871, 5.783], [1.97, 8.545, 11.339], [10.563, 0.87, 1.118], [4.884, 9.802, 6.95], [12.272, 2.161, 10.484], [9.659, 11.014, 10.275], [7.893, 5.891, 12.076], [12.901, 9.872, 12.602], [8.955, 12.461, 8.297], [1.456, 10.117, 9.436], [1.717, 5.397, 9.717]], "Ge": [[12.73, 3.163, 0.701], [9.957, 2.315, 6.998], [7.322, 3.292, 4.421], [0.965, 1.845, 10.621], [11.468, 8.105, 5.233], [3.599, 10.74, 5.041], [0.276, 2.65, 7.174], [0.649, 4.435, 2.029], [11.058, 8.296, 13.001], [9.83, 10.793, 4.767]], "Se": [[13.157, 1.2, 5.528], [4.597, 12.364, 3.601], [1.956, 1.625, 8.491], [7.067, 12.65, 12.857], [11.267, 6.278, 6.764], [9.556, 9.906, 0.106], [3.276, 1.256, 5.507], [7.688, 1.293, 5.725], [8.238, 6.044, 0.734], [8.883, 5.132, 4.315], [1.928, 3.831, 11.556], [10.699, 12.767, 11.517], [11.616, 6.671, 0.939], [6.278, 9.449, 11.57], [9.503, 0.9, 9.037], [1.54, 6.344, 0.911], [0.211, 7.039, 10.687], [3.312, 9.04, 3.392], [6.62, 12.331, 9.071], [13.653, 7.582, 3.993], [12.342, 3.65, 8.565], [10.733, 3.067, 2.035], [0.132, 9.804, 1.058], [8.058, 7.819, 7.161], [3.74, 11.099, 0.162], [7.612, 11.405, 5.324], [5.152, 6.002, 2.891], [6.641, 9.8, 1.655], [8.451, 4.125, 7.876], [2.474, 2.914, 2.308], [9.783, 8.669, 3.655], [12.91, 0.781, 0.516]], "Si": [[9.026, 5.818, 6.501], [2.961, 3.256, 4.491], [5.946, 10.739, 13.441], [6.364, 4.845, 1.318], [13.559, 7.633, 1.6], [7.387, 11.37, 10.998], [4.561, 10.554, 2.232]], "Te": [[1.366, 11.73, 5.905], [3.806, 6.937, 10.302], [10.523, 13.075, 3.537], [4.978, 5.776, 6.935], [3.127, 12.054, 10.07], [6.345, 2.499, 10.466], [2.642, 8.604, 7.583], [1.454, 13.335, 11.856], [1.406, 4.763, 5.907], [4.914, 2.082, 12.727], [6.978, 2.484, 1.981], [12.0, 4.172, 12.161], [8.664, 3.378, 11.692], [11.524, 10.285, 6.662], [9.994, 7.111, 10.968], [4.704, 4.809, 13.182]]}}, "structure_relaxed_by_dft": {"cubic_cell_side_angstrom": 13.758, "positions_angstrom": {"As": [[12.596, 4.963, 3.727], [7.992, 13.396, 3.773], [11.385, 11.663, 13.521], [1.539, 0.189, 4.396], [5.077, 4.576, 4.613], [6.157, 8.134, 5.719], [1.905, 8.659, 11.421], [10.306, 1.22, 1.072], [4.838, 9.904, 7.025], [12.247, 2.094, 10.49], [9.806, 11.111, 10.341], [7.906, 5.604, 11.851], [12.894, 9.815, 12.654], [9.119, 12.403, 8.252], [1.499, 10.213, 9.477], [1.746, 5.38, 10.022]], "Ge": [[12.727, 3.258, 0.589], [9.897, 2.298, 6.819], [7.321, 3.411, 4.335], [0.934, 1.717, 10.614], [11.508, 8.119, 5.37], [3.619, 10.834, 5.048], [0.428, 2.499, 7.18], [0.502, 4.507, 2.064], [10.947, 8.345, 13.102], [10.203, 10.973, 4.833]], "Se": [[13.305, 1.233, 5.37], [4.508, 12.341, 3.388], [1.891, 1.235, 8.505], [6.945, 12.514, 12.797], [11.222, 6.242, 6.821], [9.563, 10.123, 0.125], [3.456, 1.31, 5.439], [7.61, 1.43, 5.639], [8.008, 6.225, 0.439], [8.753, 5.306, 4.353], [1.962, 3.618, 11.698], [10.659, 12.934, 11.627], [11.435, 6.719, 1.047], [6.412, 9.324, 11.508], [9.572, 0.895, 8.878], [1.473, 6.465, 1.092], [0.168, 7.073, 10.831], [3.242, 9.031, 3.488], [6.774, 12.092, 8.915], [13.559, 7.318, 4.096], [12.418, 3.469, 8.479], [10.822, 3.431, 2.03], [13.708, 9.812, 1.188], [7.964, 7.811, 7.314], [3.67, 10.789, 0.049], [7.757, 11.554, 5.183], [5.317, 6.087, 2.8], [6.548, 9.663, 1.619], [8.458, 4.121, 7.906], [2.363, 3.012, 2.407], [9.901, 8.727, 3.814], [12.67, 0.855, 0.496]], "Si": [[8.981, 5.856, 6.579], [2.972, 3.338, 4.561], [5.906, 10.545, 13.361], [6.352, 4.824, 1.155], [13.4, 7.631, 1.757], [7.49, 11.292, 10.916], [4.46, 10.421, 2.16]], "Te": [[1.437, 11.861, 5.976], [3.768, 6.94, 10.708], [10.608, 13.331, 3.216], [4.546, 6.231, 6.558], [3.277, 12.006, 10.247], [6.69, 2.0, 10.645], [2.485, 8.791, 7.478], [1.467, 13.256, 11.926], [1.61, 4.647, 6.235], [5.135, 1.757, 12.878], [6.93, 2.494, 1.956], [12.075, 4.255, 12.02], [8.926, 3.144, 11.817], [11.841, 10.104, 6.899], [9.889, 7.183, 11.018], [4.685, 4.46, 13.093]]}}, "run_times": ["a learned potential's quench at 0.5 K/ps in LAMMPS, 4 melts to a run, 4 runs (400 atoms): 5,273 to 7,049 s each on 4 vCPUs (AMD EPYC).", "a learned potential's quench of 6 small cells in LAMMPS (81 atoms): 262 s on 4 vCPUs (AMD EPYC).", "r²SCAN-D3 relaxation, 6 runs (78 to 82 atoms): 150 to 410 s each on 16 vCPUs (Intel Xeon).", "r²SCAN-D3 single point, 6 runs (78 to 82 atoms): 10 to 32 s each on 16 vCPUs (AMD EPYC, Intel Xeon).", "HSE06 single point, 6 runs (78 to 82 atoms): 28 to 80 s each on 16 vCPUs (AMD EPYC, Intel Xeon)."]}